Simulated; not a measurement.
{"formula": "NaCePo2", "space_group": "R-3m", "property": "Bader charges", "method": {"name": "r²SCAN+rVV10, with Bader's analysis of the density", "program": "our DFT code", "known_error": "In our tests on over 100 crystals, our DFT code's and VASP's mean charges of an element differed by 0.01 e in the median, and by about 0.3 e at most, in perchlorates, where our DFT code's match a calculation with all the electrons."}, "notes": ["A Bader charge is not an oxidation state: in a salt it's usually smaller, and in an alloy it also counts how the atoms share the space.", "Our own script averages the atoms' charges, and gives any maximum of the density on a bond between two like atoms of a non-metal or metalloid to those atoms.", "The values leave out spin–orbit coupling.", "The remaining notes are on the crystal's structure and ground state.", "One compound that might be among its lowest competing phases, Ce₁₀Po₁₉ (structure by analogy, space group P4_2/n, with 58 atoms in its primitive cell), went uncalculated, so the energy above the hull may be too low.", "Nearly all the compounds of Po from which the hull is built are copies of like elements' compounds, so a missing competing phase is likelier than usual.", "r²SCAN leaves the 4f electron of trivalent Ce at the Fermi level, which can make an insulator a metal. A partly filled 4f shell has several states in r²SCAN, and a calculation can end in one that is up to 0.1 eV per atom above the lowest.", "r²SCAN+rVV10 can choose the wrong magnetic order, or give one to a crystal that really has none."], "caution": "The crystal's structure or ground state is in some doubt; see the notes after the results.", "structure": {"cell": {"a": 4.669, "c": 22.701}, "sites": [["Na", "3a", 0, 0, 0], ["Ce", "3b", 0, 0, 0.5], ["Po", "6c", 0, 0, 0.2487]], "relaxed_in": "r²SCAN+rVV10", "starting_structure": "a guess, made by putting other elements into another crystal's structure, with its cell estimated from like compounds, by learned potentials and a fit to DFT's volumes"}, "values": {"mean_charges_e": {"Na": 0.85, "Ce": 1.64, "Po": -1.24}, "mean_basin_volumes_Å3": {"Na": 10.5, "Ce": 23.8, "Po": 54.3}}, "ground_state": {"method": "r²SCAN+rVV10", "program": "our DFT code", "energy_above_hull_meV_per_atom": 0, "magnetic_order": "antiferromagnetic"}, "notes_on_the_results": {"notes": ["The remaining notes are on the crystal's structure and ground state.", "Beside the open 4f shell of trivalent Ce, the gap in r²SCAN+rVV10 usually opens at the 4f levels, and one of this size was typically a third of HSE06's in our tests."]}, "run_times": {"this_property": ["Our DFT code, r²SCAN+rVV10 single point with Bader charges (8 atoms, 128 k-points, spin-polarised): 45 s on 16 vCPUs (Intel Xeon)."]}}